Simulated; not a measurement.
{"material": "Ni2ZnGe", "structure_type": "space group Fm-3m", "space_group": "Fm-3m (225)", "method": "Plane-wave PAW DFT, on a perfect, fully ordered crystal. r²SCAN, PBEsol and RPBE each relaxed it at 0 K within its space group, and searched its primitive cell for a lower electronic or magnetic state. Each keeps its own lattice. The main method is r²SCAN, whose lattice and moments any further method takes, with no such search. Spin–orbit coupling is left out unless it's named. The values are thermal means at 295 K over the interpolated bands' Fermi surface, of both spins. ρλ is the resistivity times the mean free path if every state has the same path, and at equal specularity and reflection a lower one usually means that walls and grain boundaries cost less. Its mean is that of the mean conductivity. The ballistic conductance is per area of the named plane. Sheets are counted in the double-zone scheme where the space group sticks bands together. A separate HSE06 run did search for a lower state, and the doubts give its result. These values have no lab check of their own.", "conventional_cell_by_method": {"r²SCAN": {"a_A": 5.7356}, "PBEsol": {"a_A": 5.7246}, "RPBE": {"a_A": 5.875}}, "primitive_cell_in_r²SCAN": {"vectors_A": [[0.0, 2.8678, 2.8678], [2.8678, 0.0, 2.8678], [2.8678, 2.8678, 0.0]], "fractional_sites": [["Ni", 0.25, 0.25, 0.25], ["Ni", 0.75, 0.75, 0.75], ["Zn", 0.0, 0.0, 0.0], ["Ge", 0.5, 0.5, 0.5]]}, "by_method": {"r²SCAN": {"rho_lambda_1e-16_ohm_m2": 7.18, "ballistic_conductance_1e15_S_m2": {"(001)": 1.06, "(110)": 1.04, "(111)": 1.05, "mean over all planes": 1.05}, "area_of_both_spins_per_A2": 42.6, "mean_speed_1e5_m_s": 7.1, "states_per_eV_and_atom": 0.44}, "PBEsol": {"rho_lambda_1e-16_ohm_m2": 7.15, "ballistic_conductance_1e15_S_m2": {"(001)": 1.06, "(110)": 1.04, "(111)": 1.05, "mean over all planes": 1.05}, "area_of_both_spins_per_A2": 42.7, "mean_speed_1e5_m_s": 6.71, "states_per_eV_and_atom": 0.463}, "RPBE": {"rho_lambda_1e-16_ohm_m2": 7.46, "ballistic_conductance_1e15_S_m2": {"(001)": 1.02, "(110)": 1.0, "(111)": 1.01, "mean over all planes": 1.01}, "area_of_both_spins_per_A2": 41.0, "mean_speed_1e5_m_s": 5.95, "states_per_eV_and_atom": 0.548}, "r²SCAN with spin–orbit coupling": {"rho_lambda_1e-16_ohm_m2": 7.19, "ballistic_conductance_1e15_S_m2": {"(001)": 1.05, "(110)": 1.04, "(111)": 1.05, "mean over all planes": 1.04}, "area_of_both_spins_per_A2": 42.5, "mean_speed_1e5_m_s": 7.07, "states_per_eV_and_atom": 0.44}, "LAK": {"rho_lambda_1e-16_ohm_m2": 7.19, "ballistic_conductance_1e15_S_m2": {"(001)": 1.05, "(110)": 1.04, "(111)": 1.05, "mean over all planes": 1.04}, "area_of_both_spins_per_A2": 42.5, "mean_speed_1e5_m_s": 7.16, "states_per_eV_and_atom": 0.437}, "TASK": {"rho_lambda_1e-16_ohm_m2": 7.18, "ballistic_conductance_1e15_S_m2": {"(001)": 1.05, "(110)": 1.04, "(111)": 1.05, "mean over all planes": 1.04}, "area_of_both_spins_per_A2": 42.6, "mean_speed_1e5_m_s": 7.52, "states_per_eV_and_atom": 0.416}, "HSE06": {"rho_lambda_1e-16_ohm_m2": 7.19, "ballistic_conductance_1e15_S_m2": {"(001)": 1.05, "(110)": 1.03, "(111)": 1.05, "mean over all planes": 1.04}, "area_of_both_spins_per_A2": 42.5, "mean_speed_1e5_m_s": 9.88, "states_per_eV_and_atom": 0.313}}, "mean_rho_lambda": {"range_across_methods_as_percent_of_their_mean": 4.2, "over_copper's_in_the_same_functional": {"r²SCAN": 1.09, "PBEsol": 1.1, "RPBE": 1.08, "r²SCAN with spin–orbit coupling": 1.09, "LAK": 1.09, "TASK": 1.09, "HSE06": 1.09}}, "sheets_in_r²SCAN_at_0_K_with_at_least_1_percent_of_the_area": [{"copies": 1, "form": "open", "percent_of_the_area": 44.0, "mean_speed_1e5_m_s": 7.14}, {"copies": 1, "form": "open", "percent_of_the_area": 42.0, "mean_speed_1e5_m_s": 6.53}, {"copies": 1, "form": "closed, around holes", "percent_of_the_area": 14.0, "mean_speed_1e5_m_s": 8.57}], "percent_of_the_projected_states_within_0.1_eV_of_the_Fermi_level_in_r²SCAN": {"Ni s": 5, "Ni p": 4, "Ni d": 61, "Zn s": 2, "Zn p": 2, "Zn d": 1, "Ge s": 4, "Ge p": 21}, "notes_on_the_results": {"doubts": ["In HSE06 the program warned of a possible lower state, with a gap or unpaired spins, though true metals can get that warning too. A search of the primitive cell found none."]}, "run_times": ["r²SCAN relaxation of the crystal, with a search for lower electronic states, in the DFT code (4 atoms): 37 s on 32 vCPUs (AMD EPYC 9755).", "PBEsol relaxation of the crystal, with a search for lower electronic states, in the DFT code (4 atoms): 26 s on 32 vCPUs (AMD EPYC 9755).", "RPBE relaxation of the crystal, with a search for lower electronic states, in the DFT code (4 atoms): 23 s on 32 vCPUs (Intel Xeon).", "r²SCAN Fermi surface, in the DFT code (4 atoms): 9 s on 16 vCPUs (AMD EPYC).", "PBEsol Fermi surface, in the DFT code (4 atoms): 16 s on 16 vCPUs (AMD EPYC 9755).", "RPBE Fermi surface, in the DFT code (4 atoms): 7 s on 16 vCPUs (Intel Xeon Platinum 8488C).", "r²SCAN with spin–orbit coupling Fermi surface, in the DFT code (4 atoms): 12 s on 16 vCPUs (AMD EPYC).", "LAK Fermi surface, in the DFT code (4 atoms): 16 s on 16 vCPUs (Intel Xeon 6975P-C).", "TASK Fermi surface, in the DFT code (4 atoms): 8 s on 16 vCPUs (AMD EPYC 9755).", "HSE06 Fermi surface, in the DFT code (4 atoms): 38 s on 16 vCPUs (Intel Xeon).", "HSE06 Fermi surface after a search for lower electronic states, in the DFT code (4 atoms): 160 s on 16 vCPUs (AMD EPYC 9755)."]}